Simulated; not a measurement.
{"formula": "Ba4Cu3Al", "space_group": "Pmm2", "property": "plasma frequency and Fermi velocity", "method": {"name": "r²SCAN", "program": "The DFT code and BoltzTraP2 26.3.1", "known_error": "In our tests on 28 metals, its plasma frequencies missed the measured ones by 13% in the median and were mostly too high, most of all in the magnets Fe and FeSn, at 1.7 and 2.6 times the measured."}, "notes": ["BoltzTraP2 interpolated the bands from 2430 irreducible k-points. The sums over the Fermi surface are at 300 K, without spin–orbit coupling. The plasma frequency is Drude's, unscreened. All electrons are taken to have one mean free path λ, which isn't calculated. Correlations that make electrons heavier are left out."], "structure": {"cell": {"a": 5.095, "b": 4.65, "c": 11.153}, "sites": [["Ba", "1a", 0, 0, 0], ["Ba", "1b", 0, 0.5, 0.3028], ["Ba", "1c", 0.5, 0, 0.4855], ["Ba", "1d", 0.5, 0.5, 0.7776], ["Cu", "1a", 0, 0, 0.671], ["Cu", "1b", 0, 0.5, 0.5986], ["Cu", "1c", 0.5, 0, 0.1866], ["Al", "1d", 0.5, 0.5, 0.1071]], "relaxed_in": "r²SCAN", "starting_structure": "a guess, made by putting other elements into a known structure and scaling its cell"}, "values": {"plasma_frequency_eV": 2.38, "rms_fermi_velocity_1e5_m_per_s": 2.76, "resistivity_times_mean_free_path_1e-16_ohm_m2": 26.2, "lowest_plasma_frequency_eV": 1.81, "highest_plasma_frequency_eV": 2.78, "resistivity_times_mean_free_path_along_best_axis_1e-16_ohm_m2": 20.0, "resistivity_times_mean_free_path_along_worst_axis_1e-16_ohm_m2": 41.7}, "ground_state": {"method": "r²SCAN", "program": "dft", "energy_above_hull_meV_per_atom": 101, "magnetic_order": "none"}, "notes_on_the_results": {"notes": ["The plasma frequency is 2.78 eV along b, 2.45 along a and 1.81 along c, with a root mean square of 2.38. On their own k-mesh, these sums have 0.94 states per eV and atom at the Fermi level.", "The resistivity times λ is 20.0 × 10⁻¹⁶ Ω m² along b, 24.7 along a and 41.7 along c, with a harmonic mean of 26.2."]}, "run_times": {"this_property": ["r²SCAN single point with band energies (8 atoms, 168 k-points, bands at 64 k-points): 27 s on 4 vCPUs (AMD EPYC).", "r²SCAN single point with band energies, 9 runs (8 atoms, 168 k-points): from 11 s (bands at 144 k-points) to 52 s (bands at 1,215 k-points) on 16 vCPUs (AMD EPYC), summing to 4.2 min.", "BoltzTraP2, band interpolation and Boltzmann transport, 5 runs (8 atoms, 6 bands): from 3 s (64 irreducible k-points) to 39 s (2,430 irreducible k-points) on 4 vCPUs (AMD EPYC), summing to 55 s.", "Together these used 72 vCPU-minutes."]}}